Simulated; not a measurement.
{"material": "I-43m Ca₄Al₆O₁₃(100) on I-42m Cu₂HgSiTe₄(001)", "family": "junctions of semiconductors and insulators", "design": {"substrate": "Cu2HgSiTe4", "film": "Ca4Al6O13", "fit": 1}, "method": "One abrupt interface between two stoichiometric slabs in vacuum, at 0 K, with the film strained to the substrate. Indices are on the axes of each space group's standard setting. Each crystal was relaxed beforehand in r²SCAN+rVV10 in VASP. The learned potential PET-MAD ranked its faces and endings, and with D3 chose the arrangement, and but for magnetic metals and some other magnets set the film's thinning and inner displacements and each slab's far face, which DFT holds as they are. r²SCAN+rVV10 in our DFT code (PAW, 480 eV, dipole correction) relaxed up to 6 Å on each side of the interface, and the same atoms of each slab alone, for up to three pairs of endings. The values are those of the pair with the highest work of separation less the cost of its two cuts, which is the potential's less what the bare slabs gain in DFT. Band edges are those of the unstrained bulk crystals in HSE06, plus any spin–orbit shift from r²SCAN in VASP, lined up by the atoms' potentials in each slab's middle, and followed to the interface along any field there.", "check_against_measurements": {"summary": "The valence offsets were compared with published measurements on 103 pairs, whatever face was measured, and the conduction offsets on 40, many of them derived from measured gaps. They were 0.91 and 0.93 eV off (root mean square). Half of the valence offsets were within 0.38 eV, but 19 missed by over 1 eV, and the worst by 3.9 eV. Sorted afterwards, those with a face that is said to be made neutral by a partly filled plane, or with a warning of a field, did no better than predicting no change, and those with a gap of over 6 eV were about 1.2 eV off. The work and the dipole are unchecked. About a fifth of the library was added after this comparison: most of its magnets, ordered alloys and semimetals, every crystal of over 24 atoms, and those with Pr, Nd or a noble gas.", "properties": {"valence offset": {"bar": "missed, with a mean error in a change of 0.92 eV, against a bar of 0.35 and 1.76 for predicting no change", "least_change_taken_as_resolved": "0.95 eV"}, "conduction offset": {"bar": "missed, with a mean error in a change of 0.70 eV, against a bar of 0.35 and 1.42 for predicting no change", "least_change_taken_as_resolved": "0.95 eV"}}}, "warnings": ["Spin–orbit coupling may close or invert Cu₂HgSiTe₄'s gap, which these edges don't allow for, so they may be out by a few tenths of an eV.", "Nothing tests how far the two crystals would react in time, or whether this interface could be grown. Other faces, endings or oxygen contents can give very different values."], "caution": "Some of these results are doubtful; see the notes after them.", "substrate": {"formula": "Cu2HgSiTe4", "space_group": "I-42m", "lattice_lengths_A": [6.121, 6.121, 11.793], "face": "(001)", "cells_in_the_ending": 1, "outer_planes_before_relaxing": "Cu, Te₂ at 1.4 Å, HgSi at 2.9 Å (the cut goes through a plane of Cu₂, and leaves it partly filled, with Cu)", "on_the_relaxed_bare_face": "each element's outermost atom lies at a depth of 0.0 Å for Cu, 0.0 Å for Te, 1.6 Å for Hg and 1.7 Å for Si", "hse06_gap_eV": 0.69, "r2scan_rvv10_gap_without_spin_orbit_coupling_eV": 0.3, "spin_orbit_coupling_included": true, "bare_ionisation_energy_eV": 4.8, "bare_electron_affinity_eV": 4.1}, "film": {"formula": "Ca4Al6O13", "space_group": "I-43m", "lattice_lengths_A": [8.784, 8.784, 8.784], "face": "(100)", "cells_in_the_ending": 1, "outer_planes_before_relaxing": "CaO, Al at 1.0 Å, CaO₃ at 1.9 Å, O₂ at 2.4 Å (the cut goes through a plane of Ca₂O₄, and leaves it partly filled, with CaO)", "on_the_relaxed_bare_face": "each element's outermost atom lies at a depth of 0.0 Å for O, 0.3 Å for Ca and 0.7 Å for Al", "note": "The lattice lengths are the unstrained crystal's, and the bare levels the strained film's.", "hse06_gap_eV": 5.6, "r2scan_rvv10_gap_without_spin_orbit_coupling_eV": 4.43, "spin_orbit_coupling_included": false, "bare_ionisation_energy_eV": 6.23, "bare_electron_affinity_eV": 0.63}, "fit": "1 cell of Ca₄Al₆O₁₃(100) on 2 of Cu₂HgSiTe₄(001), with [010] along [110], in 74.9 Å² and 179 atoms; the film is strained by −1.5% and −1.5% in the plane and +1.6% along its normal", "values": {"valence_offset_eV": -2.36, "conduction_offset_eV": 2.54, "work_of_separation_J_per_m2": 0.56, "shortest_distance_across_A": 1.89, "interface_dipole_eV": -0.93, "alignment": "straddling (type I), with the lower conduction edge in Cu₂HgSiTe₄ and the higher valence edge in Cu₂HgSiTe₄"}, "standard_errors": {}, "definitions": {"valence_offset_eV": "The film's valence edge less the substrate's.", "conduction_offset_eV": "The film's conduction edge less the substrate's.", "work_of_separation_J_per_m2": "The energy to part the interface into two relaxed slabs, with the film still strained.", "shortest_distance_across_A": "The shortest distance between an atom of the substrate and one of the film.", "interface_dipole_eV": "How far joining raises the film's levels against the substrate's, from where a common vacuum level puts them."}, "search": ["the learned potential PET-MAD, with D3's dispersion, relaxed 32 placings, and has a work of separation of 0.63 J/m² for this one", "Cu₂HgSiTe₄ ends, before relaxing and in one cell of its face, in Cu, Te₂ at 1.4 Å, HgSi at 2.9 Å (the cut goes through a plane of Cu₂, and leaves it partly filled, with Cu)", "Ca₄Al₆O₁₃ ends, before relaxing and in one cell of its face, in CaO, Al at 1.0 Å, CaO₃ at 1.9 Å, O₂ at 2.4 Å (the cut goes through a plane of Ca₂O₄, and leaves it partly filled, with CaO)"], "other_endings": [], "bonding": "shortest distance across 1.89 Å (O–Cu, the film's atom first); contacts within 1.17 times their covalent radii and 0.7 Å of both atoms' shortest: O–Cu 2.7 per nm² at 1.89–1.92 Å, Al–Te 1.3 per nm² at 2.86 Å, Ca–Te 2.7 per nm² at 3.12–3.21 Å", "structure": {"cell_A": [[6.121, 6.121, 0.0], [-6.121, 6.121, 0.0], [0.0, 0.0, 60.48]], "symbols": "Cu Te Te Hg Si Te Te Cu Cu Te Te Hg Si Te Te Cu Cu Te Te Hg Si Te Te Cu Cu Te Te Hg Si Te Te Cu Cu Te Te Hg Si Te Te Cu Cu Te Te Hg Si Te Te Cu Cu Te Te Hg Si Te Te Cu Cu Te Te Hg Si Te Te Cu O Ca Al Ca O O O O O Al Al Al Al O O O O O O O Ca Ca Al Al Ca Ca O O O O O O Al Al Al Al O O O O O O O Ca Ca Al Al Ca Ca O O O O O O Al Al Al Al O O O O O O O Ca Ca Al Al Ca Ca O O O O O O Al Al Al Al O O O O O O O Ca Ca Al Al Ca Ca O O O O O O Al Al Al Al O O O O O O Ca Al Ca O", "substrate_atoms": 64, "positions_from_the_learned_potential_A": [[-3.06, 6.17, 7.33], [1.2, 4.62, 7.36], [-1.15, 7.65, 7.36], [-3.07, 9.17, 8.86], [-0.0, 12.24, 9.02], [4.69, 4.71, 10.57], [-4.7, 7.53, 10.58], [-0.0, 9.18, 11.93], [3.06, 6.12, 11.93], [-1.66, 7.78, 13.28], [1.66, 4.46, 13.28], [0.0, 0.0, 14.88], [3.06, 3.06, 14.88], [1.66, 1.66, 16.47], [4.46, 4.46, 16.47], [-3.06, 6.12, 17.82], [0.0, 3.06, 17.82], [1.4, 4.72, 19.18], [-1.4, 7.52, 19.18], [3.06, 3.06, 20.77], [0.0, 0.0, 20.77], [4.72, 4.72, 22.37], [1.4, 1.4, 22.37], [-0.0, 9.18, 23.72], [3.06, 6.12, 23.72], [-1.66, 7.79, 25.04], [1.68, 4.43, 25.09], [-6.06, 6.14, 26.79], [-3.08, 9.11, 26.7], [-4.18, 7.55, 28.36], [-1.7, 10.51, 28.31], [0.76, 3.51, 28.84], [3.06, 6.17, 7.33], [1.2, 10.75, 7.36], [-1.15, 1.53, 7.36], [3.05, 9.17, 8.86], [-0.0, 6.12, 9.02], [-1.43, 4.71, 10.57], [1.43, 7.53, 10.58], [-0.0, 3.06, 11.93], [-3.06, 6.12, 11.93], [4.46, 7.78, 13.28], [1.66, 10.58, 13.28], [0.0, 6.12, 14.88], [-3.06, 3.06, 14.88], [1.66, 7.78, 16.47], [-1.66, 4.46, 16.47], [3.06, 6.12, 17.82], [0.0, 9.18, 17.82], [1.4, 10.84, 19.18], [-1.4, 1.4, 19.18], [-3.06, 3.06, 20.77], [0.0, 6.12, 20.77], [-1.4, 4.72, 22.37], [1.4, 7.52, 22.37], [-0.0, 3.06, 23.72], [-3.06, 6.12, 23.72], [4.48, 7.75, 25.12], [1.63, 10.61, 25.04], [0.18, 6.29, 26.61], [3.01, 9.21, 26.62], [1.5, 8.1, 28.27], [-1.53, 4.47, 28.02], [-1.05, 8.56, 29.67], [-0.39, 3.8, 53.15], [-1.8, 2.09, 52.99], [-1.12, 5.23, 52.56], [1.76, 4.7, 51.91], [3.42, 6.36, 51.93], [0.08, 6.27, 51.94], [-2.72, 5.46, 52.1], [-2.82, 2.87, 51.29], [-0.37, 9.07, 51.45], [-0.04, 7.51, 50.72], [-0.1, 10.38, 50.45], [-3.11, 4.5, 50.7], [3.07, 7.41, 50.56], [1.51, 3.41, 50.22], [-4.68, 4.78, 49.97], [1.49, 7.39, 49.82], [4.28, 7.37, 49.3], [-1.27, 10.69, 49.26], [-1.99, 4.61, 49.34], [-1.25, 7.35, 49.45], [-2.8, 8.98, 49.15], [-0.39, 3.02, 49.17], [-1.56, 6.01, 48.38], [4.59, 6.0, 48.28], [-4.57, 4.81, 47.58], [1.52, 7.21, 47.54], [-2.96, 6.33, 47.38], [-0.17, 5.74, 47.36], [-0.1, 0.17, 47.33], [3.17, 5.74, 47.31], [-2.88, 9.05, 46.92], [-0.21, 2.98, 46.92], [-0.05, 1.44, 46.11], [-0.01, 4.52, 46.11], [3.08, 4.47, 46.11], [-3.09, 7.52, 46.12], [1.51, 9.08, 46.11], [1.54, 4.68, 45.31], [-4.63, 7.36, 45.31], [-1.9, 7.43, 44.84], [-1.2, 4.61, 44.84], [4.32, 4.61, 44.89], [-1.3, 1.3, 44.89], [-2.75, 3.0, 44.71], [-0.34, 9.03, 44.72], [4.57, 6.02, 43.88], [-1.55, 6.02, 43.88], [1.47, 4.81, 43.05], [-4.56, 7.23, 43.05], [3.17, 6.27, 42.87], [-0.14, 11.89, 42.87], [-0.13, 6.37, 42.92], [-2.96, 5.67, 42.91], [-2.88, 2.93, 42.45], [-0.21, 9.1, 42.45], [-0.05, 7.56, 41.65], [-0.01, 10.64, 41.65], [-3.05, 4.47, 41.65], [3.03, 7.52, 41.65], [1.51, 2.96, 41.65], [-4.58, 4.68, 40.85], [1.49, 7.36, 40.85], [4.23, 7.43, 40.38], [-1.2, 10.73, 40.38], [-1.8, 4.61, 40.43], [-1.3, 7.42, 40.43], [-2.75, 9.12, 40.25], [-0.34, 2.91, 40.25], [-1.55, 6.02, 39.42], [4.57, 6.02, 39.42], [-4.65, 4.81, 38.59], [1.56, 7.23, 38.59], [-2.95, 6.27, 38.41], [-0.14, 5.77, 38.41], [-0.13, 0.25, 38.46], [3.17, 5.67, 38.45], [-2.88, 9.05, 37.99], [-0.21, 2.98, 37.99], [-0.05, 1.44, 37.18], [-0.01, 4.52, 37.19], [3.08, 4.47, 37.18], [-3.09, 7.52, 37.19], [1.51, 9.08, 37.19], [1.54, 4.68, 36.38], [-4.63, 7.36, 36.38], [-1.9, 7.45, 35.91], [-1.15, 4.65, 35.86], [4.39, 4.56, 36.03], [4.79, 7.43, 36.01], [-2.73, 3.03, 35.76], [-0.32, 9.0, 35.63], [4.54, 5.99, 35.05], [-1.57, 6.05, 34.91], [1.29, 4.85, 34.15], [-4.56, 7.23, 34.17], [3.1, 6.26, 34.11], [-0.17, 11.85, 34.04], [-0.25, 6.54, 33.88], [-2.96, 5.64, 33.96], [3.07, 9.05, 33.49], [-0.38, 9.18, 33.12], [-0.03, 7.58, 32.49], [0.12, 10.77, 32.76], [-3.1, 4.49, 32.65], [3.08, 7.44, 32.82], [1.02, 2.92, 33.13], [-4.61, 4.93, 31.86], [1.57, 7.18, 31.95], [4.27, 7.03, 31.58], [-1.74, 4.45, 31.56], [-1.0, 7.21, 31.0], [-0.34, 2.62, 31.53], [-0.89, 5.53, 30.55], [2.61, 6.07, 30.33], [0.67, 4.87, 30.19]], "relaxed_positions_A": [[-3.06, 6.17, 7.33], [1.2, 4.62, 7.36], [-1.15, 7.65, 7.36], [-3.07, 9.17, 8.86], [-0.0, 12.24, 9.02], [4.69, 4.71, 10.57], [-4.7, 7.53, 10.58], [0.0, 9.18, 11.93], [3.06, 6.12, 11.93], [-1.66, 7.78, 13.28], [1.66, 4.46, 13.28], [0.0, 0.0, 14.88], [3.06, 3.06, 14.88], [1.66, 1.66, 16.47], [4.46, 4.46, 16.47], [-3.06, 6.12, 17.82], [0.0, 3.06, 17.82], [1.4, 4.72, 19.18], [-1.4, 7.52, 19.18], [3.06, 3.06, 20.77], [0.0, 0.0, 20.77], [4.72, 4.72, 22.37], [1.4, 1.4, 22.37], [0.0, 9.18, 23.72], [3.06, 6.12, 23.72], [-1.66, 7.79, 25.04], [1.68, 4.44, 25.08], [-6.03, 6.17, 26.74], [-3.07, 9.12, 26.7], [-4.21, 7.58, 28.38], [-1.67, 10.51, 28.3], [0.72, 3.55, 28.82], [3.06, 6.17, 7.33], [1.2, 10.75, 7.36], [-1.15, 1.53, 7.36], [3.05, 9.17, 8.86], [-0.0, 6.12, 9.02], [-1.43, 4.71, 10.57], [1.43, 7.53, 10.58], [0.0, 3.06, 11.93], [-3.06, 6.12, 11.93], [4.46, 7.78, 13.28], [1.66, 10.58, 13.28], [0.0, 6.12, 14.88], [-3.06, 3.06, 14.88], [1.66, 7.78, 16.47], [-1.66, 4.46, 16.47], [3.06, 6.12, 17.82], [0.0, 9.18, 17.82], [1.4, 10.84, 19.18], [-1.4, 1.4, 19.18], [-3.06, 3.06, 20.77], [0.0, 6.12, 20.77], [-1.4, 4.72, 22.37], [1.4, 7.52, 22.37], [0.0, 3.06, 23.72], [-3.06, 6.12, 23.72], [4.48, 7.75, 25.12], [1.63, 10.6, 25.03], [0.17, 6.29, 26.61], [3.0, 9.2, 26.64], [1.51, 8.07, 28.3], [-1.56, 4.48, 28.04], [-1.02, 8.55, 29.66], [-0.4, 3.82, 53.15], [-1.81, 2.1, 53.0], [-1.13, 5.24, 52.57], [1.75, 4.71, 51.91], [3.41, 6.38, 51.94], [0.07, 6.28, 51.95], [-2.73, 5.47, 52.1], [-2.83, 2.89, 51.3], [-0.38, 9.08, 51.46], [-0.05, 7.52, 50.72], [-0.11, 10.39, 50.45], [-3.11, 4.51, 50.7], [3.06, 7.43, 50.56], [1.5, 3.42, 50.23], [-4.69, 4.8, 49.97], [1.48, 7.4, 49.82], [4.28, 7.38, 49.3], [-1.28, 10.7, 49.26], [-2.0, 4.62, 49.34], [-1.26, 7.36, 49.46], [-2.81, 8.99, 49.16], [-0.39, 3.03, 49.17], [-1.57, 6.03, 48.39], [4.58, 6.01, 48.28], [-4.58, 4.82, 47.59], [1.51, 7.22, 47.55], [-2.97, 6.34, 47.39], [-0.18, 5.76, 47.36], [-0.11, 0.18, 47.33], [3.17, 5.75, 47.31], [-2.89, 9.06, 46.92], [-0.22, 2.99, 46.92], [-0.06, 1.45, 46.11], [-0.01, 4.53, 46.12], [3.07, 4.49, 46.11], [-3.1, 7.53, 46.12], [1.51, 9.09, 46.12], [1.53, 4.69, 45.31], [-4.64, 7.37, 45.31], [-1.9, 7.44, 44.85], [-1.21, 4.62, 44.85], [4.32, 4.62, 44.89], [-1.31, 1.31, 44.9], [-2.76, 3.01, 44.72], [-0.35, 9.04, 44.72], [4.57, 6.03, 43.88], [-1.55, 6.03, 43.88], [1.46, 4.82, 43.05], [-4.57, 7.24, 43.05], [3.16, 6.28, 42.87], [-0.15, 11.9, 42.87], [-0.14, 6.38, 42.92], [-2.96, 5.68, 42.92], [-2.89, 2.94, 42.46], [-0.22, 9.12, 42.46], [-0.06, 7.57, 41.65], [-0.01, 10.65, 41.66], [-3.05, 4.49, 41.65], [3.02, 7.53, 41.66], [1.51, 2.97, 41.66], [-4.59, 4.69, 40.85], [1.48, 7.37, 40.85], [4.22, 7.44, 40.38], [-1.21, 10.74, 40.38], [-1.8, 4.62, 40.43], [-1.31, 7.43, 40.43], [-2.76, 9.13, 40.26], [-0.35, 2.92, 40.26], [-1.56, 6.03, 39.42], [4.57, 6.03, 39.42], [-4.66, 4.82, 38.59], [1.55, 7.24, 38.59], [-2.96, 6.28, 38.41], [-0.15, 5.78, 38.41], [-0.14, 0.26, 38.46], [3.16, 5.68, 38.46], [-2.89, 9.06, 37.99], [-0.22, 2.99, 38.0], [-0.06, 1.45, 37.19], [-0.01, 4.53, 37.19], [3.07, 4.49, 37.19], [-3.1, 7.53, 37.19], [1.51, 9.09, 37.19], [1.53, 4.69, 36.39], [-4.64, 7.37, 36.39], [-1.91, 7.45, 35.9], [-1.16, 4.66, 35.87], [4.38, 4.57, 36.02], [4.79, 7.44, 36.0], [-2.74, 3.04, 35.77], [-0.33, 9.01, 35.66], [4.54, 6.0, 35.04], [-1.58, 6.06, 34.91], [1.3, 4.85, 34.15], [-4.56, 7.26, 34.17], [3.11, 6.26, 34.1], [-0.16, 11.86, 34.04], [-0.26, 6.53, 33.87], [-2.98, 5.64, 33.96], [3.07, 9.06, 33.51], [-0.4, 9.18, 33.15], [-0.03, 7.59, 32.5], [0.14, 10.75, 32.79], [-3.1, 4.48, 32.66], [3.08, 7.45, 32.82], [1.03, 2.94, 33.12], [-4.6, 4.88, 31.85], [1.57, 7.19, 31.96], [4.27, 7.06, 31.58], [-1.73, 4.45, 31.58], [-0.99, 7.22, 31.01], [-0.33, 2.62, 31.52], [-0.87, 5.53, 30.6], [2.64, 6.03, 30.38], [0.69, 4.88, 30.21]], "largest_force_eV_per_A": 0.031}, "notes_on_the_results": {"known_limit": "Our DFT code often warns that a k-mesh, which is shifted off Γ, lacks the crystal's symmetry. For 107 bulk crystals with that warning, the HSE06 gaps were within 0.1 eV of VASP's. Its effect on the slabs is untested. ", "warnings": ["Cu₂HgSiTe₄'s bare levels, and so the dipole, are those of its partly filled plane, and may be far from a real surface's. So may the line-up, where the crystals hardly bond.", "Ca₄Al₆O₁₃'s bare levels, and so the dipole, are those of its partly filled plane, and may be far from a real surface's. So may the line-up, where the crystals hardly bond.", "The joined cell has rearranged, moving an atom of Ca in Ca₄Al₆O₁₃ by 1.8 Å, and another search could end elsewhere.", "Alone, the slab of Cu₂HgSiTe₄ has rearranged, moving an atom of Cu by 1.3 Å. Its bare levels are that slab's, and the work is measured against it.", "Alone, the slab of Ca₄Al₆O₁₃ has rearranged, moving an atom of Ca by 1.6 Å, much as in the joined cell. Its bare levels are that slab's, and the work is measured against it."]}, "run_times": ["structure search with the learned potential PET-MAD and D3 (179 atoms): 566 s on 16 vCPUs (AMD EPYC).", "r²SCAN+rVV10 potentials and edges of a bulk crystal in our DFT code, 2 runs (8 to 23 atoms): 10 to 21 s each on 16 vCPUs (AMD EPYC, Intel Xeon).", "HSE06 band edges of a bulk crystal in our DFT code, 2 runs (8 to 23 atoms): 24 to 90 s each on 16 vCPUs (AMD EPYC).", "r²SCAN+rVV10 relaxation of a slab in our DFT code, 3 runs (64 to 179 atoms): 73 to 1,008 s each on 16 vCPUs (Intel Xeon).", "r²SCAN+rVV10 single point of a slab in our DFT code, 3 runs (64 to 179 atoms): 115 to 765 s each on 16 vCPUs (Intel Xeon)."]}